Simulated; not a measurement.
{"property": "binding of a point defect to a dislocation", "host": "Ta", "host_structure": "bcc", "dislocation": "⟨100⟩ edge dislocation", "burgers_vector": "⟨100⟩, 3.28 Å long", "line": "⟨011⟩", "glide_plane": "{011}", "defect": "Mn in place of Ta", "series": ["Substitutes for Ta, and its vacancy, at the ⟨100⟩ edge dislocation in Ta, by defect", "Mn in place of Ta at the dislocations of Ta, by dislocation", "Substitutional Mn at the ⟨100⟩ edge dislocation in bcc elements, by host"], "definition": "The defect's energy in the perfect crystal less that at its best place found at the core, each over the same cell without it, so that a positive value means attraction. The defect is defined by the atoms added and removed, and may take any shape.", "cell": "A periodic cell of 408 atoms, 9.3 Å long along the line, has two straight dislocations of opposite sign. Each lies 19 Å from the nearest other, and the cell was strained to cancel its mean normal stresses across the line, which leaves shear stresses of up to 0.1 GPa. One dislocation takes the defect.", "method": "Plane-wave PAW DFT in our DFT code, at 0 K, with no vibrations or spin–orbit coupling. Every run has a cutoff of 330 eV (the middle of its fade, and below the program's default for many elements), with our DFT code's larger frozen core for Ta, and Gaussian smearing of 0.25 eV. PBEsol relaxed the structures, at its own lattice. The values in r²SCAN and RPBE are single points on those, scaled to each one's own volume. Each supercell's energy follows our DFT code's search for lower electronic states, magnetic ones included. The reference is a perfect supercell of 252 atoms with the same length along the line. Forces are under 0.02 eV/Å, with the atoms over 11 Å across the line from the defect held, on a 1×1×2 k-mesh that is shifted by a quarter step. Half-shifted meshes of 2×2×7 and 3×3×7 in the two cells, run from the same moments with no new search, change PBEsol's binding by +0.00 eV, which is added to each method's value. They also decide between places within 0.08 eV.", "search": "At the core the learned potential PET-OMat made 47 relaxations, from unlike sites and from random leaps. DFT relaxed 4 structures: the lowest of those and some sites picked for their strain or bonding. The perfect crystal was searched likewise, with 1 in DFT.", "known_errors": "This kind of calculation narrowly missed its check against measurements. r²SCAN gave 9 of 13 bindings within a factor of 1.5 (median error 18%), while H in Al, N in Fe, O in Ta and Ag in Al were 36 to 70% too weak. Differences between like cases had 13 of 16 signs right, but a median error of 53%, where 50% was allowed. That covers only the hosts Al, Fe, Ni, Cu, Ag, Ta and W. In a test with embedded-atom potentials, this cell bound a vacancy 25% more strongly in W and 1% more strongly in Fe than a cell over twice as wide. In 5 DFT repeats, a line at least half as long again changed the binding by 0.015 eV (3%) on average. In 11 random cases, a search twice as wide and from another seed changed none by over 0.03 eV (3%). On nine bindings in Al, Cu, Mo and W, eight of them in smaller cells, r²SCAN in VASP differed by 0.012 eV (2%) on average, and by at most 0.035 eV (9%). On 27 in Al, Nb and Ta it differed by 0.029 eV (4%) on average, and most for Fe, whose moments differed too: by 0.12 eV (14%) in Ta, and by 0.23 eV in Nb, where our DFT code found no binding. In 58 tests of r²SCAN, PBEsol and RPBE on small cells, these settings gave forces within 0.5% of those at 600 eV with the default cores.", "binding_energy_eV": {"PBEsol": 1.51, "r²SCAN": 1.47, "RPBE": 1.39}, "agreement": "All find attraction. They span 0.12 eV, or 8% of their mean size.", "by_place": {"about": "PBEsol's binding at each unlike place that it relaxed, on the relaxations' mesh, plus the finer meshes' change of the best place's binding. So the other rows can be 0.1 eV off.", "columns": ["x from the core's middle (Å)", "y", "the clean site's volume (% over the crystal's)", "nearest atoms", "binding (eV)"], "rows": [[0.4, -1.3, -9.6, "9 Ta at 2.48–2.93 Å", 1.51], [-1.2, -1.3, -3.0, "9 Ta at 2.42–2.93 Å", 1.41], [-13.6, -0.2, 0.0, "14 Ta at 2.72–3.31 Å", -0.02, "between the dislocations"], [1.2, 1.6, 23.6, "8 Ta at 2.51–3.07 Å", -0.37]]}, "structures_in_PBEsol": {"about": "Of the main states. Atoms are given in Å from the guest, with z along the line, and at the core y normal to {011}. The crystal's nearest neighbours are 2.84 Å apart. A Löwdin charge depends on its basis, and suits only a comparison of the two places.", "clean_core": {"atoms_unlike_the_crystal's_by_common_neighbour_analysis_in_4.64_ang_of_line": {"other": 10}}, "at_the_core": {"ang_from_the_core's_middle": 1.3, "side": "the extra half-plane's (compressed)", "clean_site's_Voronoi_volume_percent_over_the_crystal's": -9.6, "nearest_atoms": "9 Ta at 2.48–2.93 Å", "ang_off_its_site": 0.13, "host_atoms_that_moved_over_0.3_bonds": 0, "Lowdin_charge_e": 0.33, "moment_added_to_the_cell_muB": 0.0, "atoms": ["Mn 0.00 0.00 0.00", "Ta -1.52 -1.96 0.00", "Ta 1.55 -1.97 0.00", "Ta 0.22 2.51 0.00", "Ta -1.32 0.38 -2.20", "Ta -1.31 0.38 2.20", "Ta 1.37 0.41 2.20", "Ta 1.37 0.41 -2.20", "Ta -2.80 0.66 0.00", "Ta 2.87 0.60 0.00", "Ta 0.02 -2.08 2.32", "Ta 0.02 -2.08 -2.32", "Ta -3.06 -1.86 2.31", "Ta -3.06 -1.86 -2.31"]}, "in_the_perfect_crystal": {"nearest_atoms": "14 Ta at 2.73–3.30 Å", "ang_off_its_site": 0.0, "host_atoms_that_moved_over_0.3_bonds": 0, "Lowdin_charge_e": 0.34, "moment_added_to_the_cell_muB": 0.0, "atoms": ["Mn 0.00 0.00 0.00", "Ta 1.58 2.23 0.00", "Ta -1.58 -2.23 0.00", "Ta -1.58 2.23 0.00", "Ta 1.58 -2.23 0.00", "Ta 1.58 0.00 2.25", "Ta -1.58 0.00 -2.25", "Ta 1.58 0.00 -2.25", "Ta -1.58 0.00 2.25", "Ta 3.30 0.00 0.00", "Ta -3.30 0.00 0.00", "Ta 0.00 2.33 2.34", "Ta 0.00 -2.33 -2.34", "Ta 0.00 2.33 -2.34", "Ta 0.00 -2.33 2.34"]}}, "run_times": ["PBEsol relaxation of the host alone in the dipole's cell, with a search for lower electronic states, in our DFT code (408 atoms): 94 s on one H100.", "a search of a defect's sites and shapes, with the learned potential PET-OMat, 2 runs (252 to 408 atoms): 68 to 147 s each on 16 vCPUs (AMD EPYC, Intel Xeon).", "PBEsol relaxation of the defect in the dipole's cell, with a search for lower electronic states, in our DFT code, 4 runs (408 atoms): 87 to 105 s each on one H100.", "PBEsol single point of the host alone in the dipole's cell, on a finer mesh, in our DFT code (408 atoms): 31 s on one H100.", "PBEsol single point of the defect in the dipole's cell, on a finer mesh, in our DFT code (408 atoms): 37 s on one H100.", "r²SCAN single point of the defect in the dipole's cell, with a search for lower electronic states, in our DFT code (408 atoms): 116 s on one H100.", "r²SCAN single point of the host alone in the dipole's cell, with a search for lower electronic states, in our DFT code (408 atoms): 131 s on one H100.", "RPBE single point of the defect in the dipole's cell, with a search for lower electronic states, in our DFT code (408 atoms): 58 s on one H100.", "RPBE single point of the host alone in the dipole's cell, with a search for lower electronic states, in our DFT code (408 atoms): 87 s on one H100.", "PBEsol relaxation of the host alone in the perfect supercell, with a search for lower electronic states, in our DFT code (252 atoms): 33 s on one H100.", "PBEsol relaxation of the defect in the perfect supercell, with a search for lower electronic states, in our DFT code (252 atoms): 32 s on one H100.", "PBEsol single point of the host alone in the perfect supercell, on a finer mesh, in our DFT code (252 atoms): 27 s on one H100.", "PBEsol single point of the defect in the perfect supercell, on a finer mesh, in our DFT code (252 atoms): 28 s on one H100.", "r²SCAN single point of the defect in the perfect supercell, with a search for lower electronic states, in our DFT code (252 atoms): 61 s on one H100.", "r²SCAN single point of the host alone in the perfect supercell, with a search for lower electronic states, in our DFT code (252 atoms): 57 s on one H100.", "RPBE single point of the defect in the perfect supercell, with a search for lower electronic states, in our DFT code (252 atoms): 27 s on one H100.", "RPBE single point of the host alone in the perfect supercell, with a search for lower electronic states, in our DFT code (252 atoms): 38 s on one H100."]}